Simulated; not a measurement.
{"series": "Pairs of Hf on a site of Ga with a defect on a site of O in β-Ga2O3, at the charge +1", "what_changes": "the partner", "about": "These values are gathered from the members' own records, and the series may have further members that aren't given here. A pair of members is compared in the methods that have both. The methods disagree on it if two put it in opposite orders, each by more than any stated margin, and it's otherwise too close to tell if one is within that margin. Signs are counted likewise. A percentage is null where the mean size is within the margin. Agreement between methods doesn't show that they're right.", "quantities": [{"quantity": "the relaxation volume with the Fermi level tied to the conduction band's edge, in Å³", "methods_and_checks": ["Plane-wave PAW DFT, from supercells' stresses, with each method on its own lattice. Against measurements, and as a share of their mean size, HSE06 missed the volumes of 12 dopants in Si, Ge, GaAs and diamond by 20% on average, the pressure shifts of 16 levels in Si, Ge, GaAs and InP by 19%, and the traceless dipoles of 6 defects in Si and diamond by 26%, with every clear sign right. Most of those levels' shifts are largely the band's own. No other host was checked, and so no oxide or nitride."], "members": [{"member": "C on a site of O", "note": "In the search this pair lay above its separated parts at every Fermi level, so it isn't bound, and would last only while they can't move.", "HSE06": 19.2, "DD-r²SCAN": 19.1, "r²SCAN": 18.7}, {"member": "N on a site of O", "note": "In the search this pair lay above its separated parts at every Fermi level, so it isn't bound, and would last only while they can't move.", "HSE06": 17.6, "DD-r²SCAN": 17.5, "r²SCAN": 17.0}], "agreement": {"margin": 0.7, "all methods": {"on_each_member's_sign": {"agree": 2, "disagree": 0}, "on_each_pair's_order": {"agree": 1, "disagree": 0}}, "DD-r²SCAN against HSE06": {"on_each_member's_sign": {"agree": 2, "disagree": 0}, "on_each_pair's_order": {"agree": 1, "disagree": 0}, "mean_difference": -0.1, "mean_absolute_difference_as_percent_of_the_mean_size": 0.5, "mean_absolute_difference_in_changes_between_members_as_percent_of_their_mean_size": 0.0}, "r²SCAN against HSE06": {"on_each_member's_sign": {"agree": 2, "disagree": 0}, "on_each_pair's_order": {"agree": 1, "disagree": 0}, "mean_difference": -0.55, "mean_absolute_difference_as_percent_of_the_mean_size": 3.0, "mean_absolute_difference_in_changes_between_members_as_percent_of_their_mean_size": 6.3}}}]}